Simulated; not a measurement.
{"formula": "SrHf2F10", "space_group": "C2/c", "property": "effective masses", "method": {"name": "r²SCAN without spin–orbit coupling or phonons, as the bare bands' conductivity masses, averaged over each edge's carriers at 300 K", "program": "The DFT code and BoltzTraP2 26.3.1"}, "notes": ["A carrier's mass is the harmonic mean over directions.", "The distance to the next band is the least at one k-point, among the states within 0.1 eV of the edge.", "A density-of-states mass gives the effective density of states at 300 K, and can lie under the conductivity mass where a band isn't parabolic.", "Values are capped at 50 mₑ. A heavier mass is only rough, and the interpolation's noise can make it far too light.", "The remaining notes are on the crystal's structure and ground state.", "The gap of a halide in r²SCAN is typically 25 to 35% too narrow, by our tests."], "caution": "Some of these results are doubtful; see the notes after them.", "structure": {"cell": {"a": 5.783, "b": 15.683, "c": 8.727, "beta": 106.35}, "sites": [["Sr", "4e", 0, 0.0703, 0.25], ["Hf", "8f", 0.1865, 0.3477, 0.0864], ["F", "4e", 0, 0.3111, 0.25], ["F", "4e", 0, 0.8024, 0.25], ["F", "8f", 0.1315, 0.3634, 0.5692], ["F", "8f", 0.1352, 0.2116, 0.0696], ["F", "8f", 0.1893, 0.06, 1.0263], ["F", "8f", 0.2424, 0.4434, 0.2397]], "relaxed_in": "r²SCAN", "starting_structure": "a guess, made by putting other elements into a known structure and scaling its cell"}, "values": {"electron_mass_mₑ": 3.8, "electron_masses_by_direction_mₑ": {"at 8° from a": 1.8, "at 8° from the normal to the ab plane": 4.0, "along b": "over 50"}, "electron_density_of_states_mass_mₑ": 5.5, "effective_density_of_conduction_states_at_300_K_per_cm3": 3.2e+20, "conduction_bottom_at": "Γ", "distance_to_the_next_conduction_band_eV": 0.05, "hole_mass_mₑ": 13, "hole_masses_by_direction_mₑ": {"at 11° from c": 5.8, "at 11° from the normal to the bc plane": 32, "along b": 34}, "hole_density_of_states_mass_mₑ": 11, "effective_density_of_valence_states_at_300_K_per_cm3": 8.6e+20, "valence_top_at": "Γ", "distance_to_the_next_valence_band_eV": 0.0}, "ground_state": {"method": "r²SCAN", "program": "dft", "energy_above_hull_meV_per_atom": 24, "magnetic_order": "none"}, "notes_on_the_results": {"notes": ["Electrons, whose edge lies at Γ: 1.83 mₑ at 8° from a, 4.01 at 8° from the normal to the ab plane and 1000 along b, with a harmonic mean of 3.76. Their density-of-states mass, with all bands and valleys, is 5.47 mₑ. At the edge's own wavevector, the next band lies 0.22 eV higher. Among the states within 0.1 eV of the edge, that vertical distance falls to about 0.05 eV."], "on_the_method": {"known_error": "We have no test on bands as narrow as its electrons' and holes', whose masses depend strongly on the functional, and whose real carriers often hop as small polarons."}}, "run_times": {"this_property": ["r²SCAN single point with band energies, 5 runs (26 atoms, 24 k-points): from 11 s (bands at 38 k-points) to 62 s (bands at 320 k-points) on 16 vCPUs (AMD EPYC), summing to 2.5 min.", "r²SCAN single point with band energies (26 atoms, 24 k-points, bands at 1 k-point): 18 s on 4 vCPUs (AMD EPYC).", "BoltzTraP2, band interpolation and Boltzmann transport (26 atoms, 10 bands, 347 irreducible k-points): 6 s on 4 vCPUs (AMD EPYC).", "Together these used 41 vCPU-minutes."]}}